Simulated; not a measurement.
{"title": "Ordered monolayers of R–CH=CH₂ (R = phenyl) on Ge(111), with one H on each top Ge atom", "method": "Plane-wave PAW DFT in VASP 6.6.1, at 0 K with no vibrations. rev-vdW-DF2 relaxed the structures, and r²SCAN+rVV10, optB88-vdW and BEEF-vdW are single points on those. The three vdW-DFs use VASP's recommended PAW datasets at 500 eV, and r²SCAN+rVV10 harder ones at 600 eV. The single points have real-space projectors, a dipole correction and on a metal a finer mesh of k-points than the relaxations. Smearing is Gaussian, of 0.15 eV on a metal and otherwise 0.03, and energies are extrapolated to none. At each density, rigid molecules with extended chains were packed from random starts, the learned potential PET-MAD-S with D3 relaxed and varied the best of those, and DFT relaxed the lowest few. The free molecule is the lowest of up to four conformers, with its chain extended.", "known_errors": "This kind of calculation missed our marks against measured monolayers, each of which was compared at its measured density, or else at the one with the lowest energy per molecule. For 33 layers the change of work function was off by 0.5 to 0.6 eV (69 to 87%, by the functional), mostly too negative, which is about as poor as guessing one value. Only 8 of those were measured from a clean face, and there rev-vdW-DF2 was off by 0.4 eV (56%). The tilts of 22 were off by 23° (109%), mostly too large. The thicknesses of 13 were off by 18%, and the densities of 18 by 19%, both mostly too small. The energies are unchecked. A second, harder search of 55 random layers found a packing over 0.1 eV lower for 3 of them, by up to 0.3 eV (16%). It moved their changes of work function, which depend strongly on the packing, by about 0.14 eV (12%) on average, and by up to 1.6 eV. Finer k-points moved 16 layers' energies by at most 0.02 eV (0.3% on average). The layer is a perfect crystal with at most three molecules in its cell, on a flat face. So small a cell can space the heads unevenly, which overstates a layer's crowding. A real layer has disordered chains, domains and pinholes, and may rebuild the face, as thiolates do on Cu, Ag and Au by binding adatoms. The search started from the stated form of the head, with acidic protons free to move, so another form may be lower. No barrier to forming the layer, or to its falling apart, was calculated. The energies leave out the entropy that a gas loses on binding, and any solvent, so they don't by themselves say which density forms. ", "face": {"name": "Ge(111), with one H on each top Ge atom", "made": "The slab was cut from the bulk crystal, with 3 bilayers and an H-capped back. The lowest bilayer and its H are held. It keeps the lattice constants of r²SCAN+rVV10, and was relaxed again in each layer's own cell."}, "molecule": {"formula": "C₈H₈", "smiles": "C=Cc1ccccc1", "R": "phenyl"}, "equation": "Ge–H* + R–CH=CH₂ → Ge–CH₂CH₂R*", "notation": "* marks what is on the face, and a negative energy is downhill from the clean face and the gas. A tilt is from the face's normal, and the thickness runs from the clean face's highest atom to each molecule's highest, both other than H, and is averaged over the cell's molecules. The change of work function is that of the vacuum level over the face, against that under the slab. It leaves out band bending.", "layers": [{"molecules_per_nm²": 4.81, "area_per_molecule_Å²": 20.8, "molecules_in_the_cell": 2, "k_points": "3×3", "energy_of_the_equation_per_molecule_eV": {"rev-vdW-DF2": -1.41, "r²SCAN+rVV10": -1.55, "optB88-vdW": -1.58, "BEEF-vdW": -1.0}, "energy_per_area_in_rev-vdW-DF2_eV_per_nm²": -6.8, "change_of_work_function_eV": {"rev-vdW-DF2": -0.66, "r²SCAN+rVV10": -0.64, "optB88-vdW": -0.67, "BEEF-vdW": -0.68}, "tilt_of_each_tail_degrees": [8, 7], "thickness_Å": 7.1, "each_molecule's_bonds_to_the_face_Å": ["C–Ge 2.01", "C–Ge 2.00"], "packings_relaxed_with_the_potential": 80, "DFT's_other_packings_above_it_eV_per_molecule": [0.05, 0.23]}, {"molecules_per_nm²": 3.61, "area_per_molecule_Å²": 27.7, "molecules_in_the_cell": 2, "k_points": "2×3", "energy_of_the_equation_per_molecule_eV": {"rev-vdW-DF2": -1.54, "r²SCAN+rVV10": -1.65, "optB88-vdW": -1.68, "BEEF-vdW": -1.36}, "energy_per_area_in_rev-vdW-DF2_eV_per_nm²": -5.6, "change_of_work_function_eV": {"rev-vdW-DF2": -0.49, "r²SCAN+rVV10": -0.47, "optB88-vdW": -0.5, "BEEF-vdW": -0.49}, "tilt_of_each_tail_degrees": [17, 17], "thickness_Å": 6.9, "each_molecule's_bonds_to_the_face_Å": ["C–Ge 2.00", "C–Ge 2.00"], "packings_relaxed_with_the_potential": 80, "DFT's_other_packings_above_it_eV_per_molecule": [0.03, 0.07]}], "between_the_densities": {"molecules_per_nm²_with_the_lowest_energy_per_molecule": {"rev-vdW-DF2": 3.61, "r²SCAN+rVV10": 3.61, "optB88-vdW": 3.61, "BEEF-vdW": 3.61}, "one_density_is_within_0.05_eV_of_the_lowest_in_every_method": true, "energy_of_each_added_molecule_eV": {"from 3.61 to 4.81 per nm²": {"rev-vdW-DF2": -1.0, "r²SCAN+rVV10": -1.2, "optB88-vdW": -1.3, "BEEF-vdW": 0.1}}, "note": "An added molecule's energy is a small difference between two layers, which magnifies their errors several times."}, "structure_of_one_layer": {"molecules_per_nm²": 3.61, "cell_Å": [[-8.0, 0.0, 0.0], [0.0, -6.928, 0.0], [0.0, 0.0, 36.0]], "atoms_Å": ["Ge -2.00 -3.46 2.54 held", "H -2.00 -3.46 1.00 held", "Ge -6.00 -1.15 3.36 held", "Ge -6.00 -1.16 5.82", "Ge -4.00 -2.32 6.66", "Ge -3.99 -2.35 9.13", "Ge -1.99 -3.49 9.97", "Ge -6.00 -3.46 2.54 held", "H -6.00 -3.46 1.00 held", "Ge -2.00 -1.15 3.36 held", "Ge -2.00 -1.16 5.82", "Ge -8.00 -2.31 6.66", "Ge -8.02 -2.33 9.12", "Ge -6.01 -3.50 9.90", "H -6.04 -3.54 11.46", "Ge 0.00 0.00 2.54 held", "H 0.00 0.00 1.00 held", "Ge -4.00 -4.62 3.36 held", "Ge -4.00 -4.62 5.82", "Ge -2.00 -5.78 6.66", "Ge -1.99 -5.79 9.12", "Ge -8.01 -0.03 9.97", "Ge -4.00 0.00 2.54 held", "H -4.00 0.00 1.00 held", "Ge 0.00 -4.62 3.36 held", "Ge -8.00 -4.62 5.82", "Ge -6.00 -5.79 6.66", "Ge -6.01 -5.81 9.12", "Ge -3.99 -0.03 9.90", "H -3.97 -0.06 11.47", "C -1.93 -3.33 11.97", "C -2.97 -4.16 12.74", "C -2.97 -3.78 14.20", "C -2.13 -4.43 15.12", "C -2.09 -4.03 16.46", "C -2.89 -2.97 16.89", "C -3.73 -2.31 15.98", "C -3.76 -2.71 14.65", "H -0.91 -3.58 12.30", "H -2.09 -2.25 12.17", "H -2.74 -5.24 12.63", "H -3.97 -4.00 12.31", "H -1.51 -5.27 14.79", "H -1.44 -4.55 17.16", "H -2.86 -2.65 17.94", "H -4.36 -1.48 16.31", "H -4.42 -2.20 13.94", "C -8.04 0.13 11.96", "C -7.02 -0.75 12.70", "C -6.93 -0.36 14.16", "C -6.08 0.68 14.55", "C -6.02 1.10 15.88", "C -6.82 0.48 16.84", "C -7.68 -0.56 16.46", "C -7.74 -0.98 15.13", "H -7.83 1.20 12.17", "H -9.07 -0.08 12.31", "H -6.03 -0.65 12.24", "H -7.32 -1.81 12.61", "H -5.44 1.16 13.80", "H -5.34 1.91 16.16", "H -6.78 0.80 17.88", "H -8.32 -1.05 17.20", "H -8.41 -1.79 14.84"]}, "run_times": ["rev-vdW-DF2 relaxation of a molecule in VASP, with the learned potential PET-MAD-S choosing the steps (16 atoms): 182 s on 32 vCPUs (AMD EPYC).", "single points of a molecule in VASP, in rev-vdW-DF2, optB88-vdW, BEEF-vdW (16 atoms): 228 s on 32 vCPUs (AMD EPYC).", "single points of a molecule in VASP, in r²SCAN+rVV10 (16 atoms): 227 s on 32 vCPUs (AMD EPYC).", "search over packings with the learned potential PET-MAD-S and D3, 2 runs (56 to 64 atoms): 224 to 442 s each on 32 vCPUs (AMD EPYC).", "rev-vdW-DF2 relaxation in VASP, with the learned potential PET-MAD-S choosing the steps, 6 runs (56 to 64 atoms): 344 to 595 s each on 32 vCPUs (AMD EPYC, Intel Xeon).", "rev-vdW-DF2 relaxation in VASP, with the learned potential PET-MAD-S choosing the steps, 5 runs (24 to 32 atoms): 286 to 501 s each on 16 vCPUs (AMD EPYC, Intel Xeon).", "single points in VASP, in rev-vdW-DF2, optB88-vdW, BEEF-vdW, 2 runs (56 to 64 atoms): 758 to 777 s each on 32 vCPUs (AMD EPYC, Intel Xeon).", "single points in VASP, in r²SCAN+rVV10, 4 runs (24 to 64 atoms): 362 to 809 s each on 32 vCPUs (AMD EPYC, Intel Xeon).", "single points in VASP, in rev-vdW-DF2, with spin, 2 runs (56 to 64 atoms): 272 to 343 s each on 32 vCPUs (AMD EPYC, Intel Xeon).", "single points in VASP, in rev-vdW-DF2, optB88-vdW, BEEF-vdW, 2 runs (24 to 32 atoms): 735 to 1,472 s each on 16 vCPUs (Intel Xeon)."]}